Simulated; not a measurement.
{"formula": "SrMgAu2", "space_group": "Pnma", "property": "orbital make-up of the electronic states", "method": {"name": "r²SCAN, with Löwdin's projections of the states", "program": "our DFT code", "known_error": "In our tests on 61 crystals, our DFT code and VASP agreed within 0.05 eV on a centre and 1 point on a share nine times in ten, but another choice of orbitals often changes a share by 10 to 60% of itself, and typically moves a centre by 0.1 eV, or by 0.3 for an early metal's d and 0.7 for a metal's p."}, "notes": ["Our DFT code projects the states on free atoms' orbitals, made orthogonal by Löwdin's method, and our own script averages over energy, so counts and shares are approximate.", "A shell's centre is the mean energy of the middle 80% of its filled states, over all its element's atoms, and its marks are the means around their 10% and 90% points. Its count includes its share of the bonds, so a formally empty shell has one too.", "Energies are from the Fermi level, and states are counted down to −12 eV. A shell may have gaps between its marks, so its centre is a mean and needn't be a level. Weight in a distant band can pull a mark far out, and the centre too.", "Densities of states are of both spins, and are converged to about 5%, except beside narrow peaks and in dips. Those at the Fermi level are averaged over about 0.1 eV, so beside a steep edge they take in its tail.", "The empty d shell of Sr is projected on for the shares, and not for the counts.", "The d shell of Sr is wide enough to take in part of the neighbours' states, so its weight at the Fermi level can be too high.", "These states are calculated without spin–orbit coupling, which would split Au 5d."], "caution": "Some of these results are doubtful; see the notes after them.", "values": {"filled_shells": {"Au 5d": {"electrons_per_atom": 9.8, "centre_eV": -4.81, "lower_mark_eV": -5.8, "upper_mark_eV": -3.8}}, "states_at_the_fermi_level_per_eV_per_atom": 0.43, "mean_states_per_eV_per_atom_in_ranges_from_the_fermi_level": {"−1.5 to 0 eV": 0.3, "−0.3 to 0 eV": 0.34, "0 to 0.3 eV": 0.47, "0 to 1.5 eV": 0.52}, "shares_at_the_fermi_level_percent": {"Sr 4d": 31, "Au 5d": 5, "the rest": 64}, "states_at_the_fermi_level_per_eV_per_atom_of_its_element": {"Sr 4d": 0.53, "Au 5d": 0.046}}, "structure": {"cell": {"a": 7.96, "b": 4.519, "c": 10.93}, "sites": [["Sr", "4c", 0.1492, 0.25, 0.1391], ["Mg", "4c", 0.4738, 0.25, 0.8974], ["Au", "4c", 0.1414, 0.25, 0.8161], ["Au", "4c", 0.2238, 0.25, 0.4365]], "relaxed_in": "r²SCAN", "starting_structure": "a guess, made by putting other elements into another crystal's structure, and relaxing or resizing it with learned potentials"}, "ground_state": {"method": "r²SCAN", "program": "our DFT code", "energy_above_hull_meV_per_atom": 0, "magnetic_order": "none"}, "notes_on_the_results": {"notes": ["Within 1.5 eV of the Fermi level the density of states, per eV and atom and averaged over about 0.1 eV, is highest (0.58) at +0.85 eV. Within 1.5 eV of the Fermi level it is lowest (0.22) at −0.30 eV.", "The rest of the states lies in shells that aren't named, such as most elements' outer s, or in no orbital, as between the atoms. At the Fermi level it is so large that the named shells are a poor description. Most metals' empty p shells aren't projected on, so their neighbours' counts and shares take in part of that weight.", "The remaining notes are on the crystal's structure and ground state.", "Learned potentials relaxed some other structures of this formula and put them higher, and DFT didn't calculate them, so one may still be lower."]}, "run_times": {"this_property": ["Our DFT code, r²SCAN single point with density of states, 2 runs (16 atoms, 160 k-points, 810-point k-mesh for the density of states): 54 s to 2.1 min each on 16 vCPUs.", "Of these, the runs added for the analysis of the shells (methods run: r²SCAN) used 34 vCPU-minutes.", "Of these, the runs added for the analysis of the Fermi level (methods run: r²SCAN) used 14 vCPU-minutes.", "A calculation may also rest on runs that weren't added for it."]}}